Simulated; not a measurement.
{"formula": "Mg3RhPt2", "space_group": "P-3m1", "property": "orbital make-up of the electronic states", "method": {"name": "r²SCAN, with Löwdin's projections of the states", "program": "our DFT code", "known_error": "In our tests on 61 crystals, our DFT code and VASP agreed within 0.05 eV on a centre and 1 point on a share nine times in ten, but another choice of orbitals often changes a share by 10 to 60% of itself, and typically moves a centre by 0.1 eV, or by 0.3 for an early metal's d and 0.7 for a metal's p."}, "notes": ["Our DFT code projects the states on free atoms' orbitals, made orthogonal by Löwdin's method, and our own script averages over energy, so counts and shares are approximate.", "A shell's centre is the mean energy of the middle 80% of its filled states, over all its element's atoms, and its marks are the means around their 10% and 90% points. Its count includes its share of the bonds, so a formally empty shell has one too.", "Energies are from the Fermi level, and states are counted down to −12 eV. A shell may have gaps between its marks, so its centre is a mean and needn't be a level. Weight in a distant band can pull a mark far out, and the centre too.", "Densities of states are of both spins, and are converged to about 5%, except beside narrow peaks and in dips. Those at the Fermi level are averaged over about 0.1 eV, so beside a steep edge they take in its tail.", "These states are calculated without spin–orbit coupling, which would split Pt 5d."], "caution": "Some of these results are doubtful; see the notes after them.", "values": {"filled_shells": {"Rh 4d": {"electrons_per_atom": 8.9, "centre_eV": -1.89, "lower_mark_eV": -3.9, "upper_mark_eV": -0.9}, "Pt 5d": {"electrons_per_atom": 9.4, "centre_eV": -3.26, "lower_mark_eV": -4.7, "upper_mark_eV": -1.7}}, "states_at_the_fermi_level_per_eV_per_atom": 0.17, "mean_states_per_eV_per_atom_in_ranges_from_the_fermi_level": {"−1.5 to 0 eV": 0.71, "−0.3 to 0 eV": 0.3, "0 to 0.3 eV": 0.14, "0 to 1.5 eV": 0.28}, "shares_at_the_fermi_level_percent": {"Rh 4d": 24, "Pt 5d": 16, "the rest": 59}, "states_at_the_fermi_level_per_eV_per_atom_of_its_element": {"Rh 4d": 0.25, "Pt 5d": 0.083}}, "structure": {"cell": {"a": 4.403, "c": 10.78}, "sites": [["Mg", "2c", 0, 0, 0.2477], ["Mg", "2d", "1/3", "2/3", 0.0827], ["Mg", "2d", "1/3", "2/3", 0.5851], ["Rh", "2d", "1/3", "2/3", 0.833], ["Pt", "1a", 0, 0, 0], ["Pt", "1b", 0, 0, 0.5], ["Pt", "2d", "1/3", "2/3", 0.3328]], "relaxed_in": "r²SCAN", "starting_structure": "a guess, made by putting other elements into another crystal's structure, and relaxing or resizing it with learned potentials"}, "ground_state": {"method": "r²SCAN", "program": "our DFT code", "energy_above_hull_meV_per_atom": 0, "magnetic_order": "none"}, "notes_on_the_results": {"notes": ["Within 1.5 eV of the Fermi level the density of states, per eV and atom and averaged over about 0.1 eV, is highest (1.53) at −1.25 eV. It stays above half of that from −1.93 to −0.98 eV, which reaches beyond those 1.5 eV. Within 1.5 eV of the Fermi level it is lowest (0.13) at +0.25 eV.", "The rest of the states lies in shells that aren't named, such as most elements' outer s, or in no orbital, as between the atoms. At the Fermi level it is so large that the named shells are a poor description. Most metals' empty p shells aren't projected on, so their neighbours' counts and shares take in part of that weight."]}, "run_times": {"this_property": ["Our DFT code, r²SCAN single point with density of states (12 atoms, 324 k-points, 1,734-point k-mesh for the density of states): 18 s on 16 vCPUs (AMD EPYC)."]}}